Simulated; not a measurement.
{"series": "Adsorption of HCl on rutile SnO₂(110), beyond DFT", "what_changes": "how the surface is ended", "about": "These values are gathered from the members' own records, and the series may have further members that aren't given here. A pair of members is compared in the methods that have both. The methods disagree on it if two put it in opposite orders, each by more than any stated margin, and it's otherwise too close to tell if one is within that margin. Signs are counted likewise. A percentage is null where the mean size is within the margin. Agreement between methods doesn't show that they're right.", "quantities": [{"quantity": "adsorption energy, in eV", "methods_and_checks": ["Plane-wave PAW DFT, with one adsorbate in a periodic slab's cell. A learned potential proposed the poses, r²SCAN+rVV10 relaxed the best, and the other functionals took its lowest structure, which they relaxed again on metals and left as it was elsewhere, so another form may be lower in them. Each value is for the lowest structure found in which the adsorbate stays whole, counted from the clean slab and the free adsorbate, and is negative for binding. A member that reacted in every start, or in effect in its lowest structure, is missing. Reactions weren't searched for and no barrier was calculated, so a member with no remark on a lower product may be only metastable too. Members can also differ in their cell, as each one's coverage shows, and unlike surfaces in their slab's thickness and in how fully they're ended. The methods beyond DFT are single points on r²SCAN+rVV10's structures. The RPA takes the whole slab and PBEsol's orbitals, and rSE adds renormalised single excitations. A CCSD(T)-corrected value is RPA+rSE's on the slab, or failing that r²SCAN+rVV10's, plus CCSD(T)'s difference from it on a capped cluster."], "members": [{"member": "fluorinated rutile SnO₂(110), with 4.7 terminal F and 4.7 bridging F per nm²", "note": "0.8 per nm²; hydrogen-bonded; in r²SCAN+rVV10 its class is unchecked against measurements; in RPA+rSE its class is unchecked against measurements; a value beyond DFT has a doubt", "RPA+rSE": -0.35, "RPA": -0.15, "r²SCAN+rVV10": -0.34, "rev-vdW-DF2": -0.28, "RPBE-D3": -0.26, "HSE06-D3": -0.33, "ωB97M-V": -0.31}, {"member": "hydroxylated rutile SnO₂(110), with 4.7 terminal OH and 4.7 bridging OH per nm²", "note": "0.8 per nm²; hydrogen-bonded; the search also met a lower product of a reaction, at -0.81 eV in r²SCAN+rVV10; in r²SCAN+rVV10 its class is unchecked against measurements; in RPA+rSE its class is unchecked against measurements", "RPA+rSE": -0.36, "RPA": -0.26, "r²SCAN+rVV10": -0.54, "rev-vdW-DF2": -0.47, "RPBE-D3": -0.41, "HSE06-D3": -0.55, "ωB97M-V": -0.4}], "agreement": {"margin": 0.05, "all methods": {"on_each_member's_sign": {"agree": 2, "disagree": 0}, "on_each_pair's_order": {"agree": 0, "disagree": 0, "too_close_to_tell": 1}}, "RPA against RPA+rSE": {"on_each_member's_sign": {"agree": 2, "disagree": 0}, "on_each_pair's_order": {"agree": 0, "disagree": 0, "too_close_to_tell": 1}, "mean_difference": 0.15, "mean_absolute_difference_as_percent_of_the_mean_size": 42.3, "mean_absolute_difference_in_changes_between_members_as_percent_of_their_mean_size": null}, "r²SCAN+rVV10 against RPA+rSE": {"on_each_member's_sign": {"agree": 2, "disagree": 0}, "on_each_pair's_order": {"agree": 0, "disagree": 0, "too_close_to_tell": 1}, "mean_difference": -0.085, "mean_absolute_difference_as_percent_of_the_mean_size": 26.8, "mean_absolute_difference_in_changes_between_members_as_percent_of_their_mean_size": null}, "rev-vdW-DF2 against RPA+rSE": {"on_each_member's_sign": {"agree": 2, "disagree": 0}, "on_each_pair's_order": {"agree": 0, "disagree": 0, "too_close_to_tell": 1}, "mean_difference": -0.02, "mean_absolute_difference_as_percent_of_the_mean_size": 25.4, "mean_absolute_difference_in_changes_between_members_as_percent_of_their_mean_size": null}, "RPBE-D3 against RPA+rSE": {"on_each_member's_sign": {"agree": 2, "disagree": 0}, "on_each_pair's_order": {"agree": 0, "disagree": 0, "too_close_to_tell": 1}, "mean_difference": 0.02, "mean_absolute_difference_as_percent_of_the_mean_size": 19.7, "mean_absolute_difference_in_changes_between_members_as_percent_of_their_mean_size": null}, "HSE06-D3 against RPA+rSE": {"on_each_member's_sign": {"agree": 2, "disagree": 0}, "on_each_pair's_order": {"agree": 0, "disagree": 0, "too_close_to_tell": 1}, "mean_difference": -0.085, "mean_absolute_difference_as_percent_of_the_mean_size": 29.6, "mean_absolute_difference_in_changes_between_members_as_percent_of_their_mean_size": null}, "ωB97M-V against RPA+rSE": {"on_each_member's_sign": {"agree": 2, "disagree": 0}, "on_each_pair's_order": {"agree": 0, "disagree": 0, "too_close_to_tell": 1}, "mean_difference": 0.0, "mean_absolute_difference_as_percent_of_the_mean_size": 11.3, "mean_absolute_difference_in_changes_between_members_as_percent_of_their_mean_size": null}}}]}